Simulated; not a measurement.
{"formula": "PbFeIO6", "space_group": "P312", "property": "effective masses", "method": {"name": "r²SCAN without spin–orbit coupling or phonons, as the bare bands' conductivity masses, averaged over each edge's carriers at 300 K", "program": "The DFT code and BoltzTraP2 26.3.1"}, "notes": ["A carrier's mass is the harmonic mean over directions.", "The distance to the next band is the least at one k-point, among the states within 0.1 eV of the edge.", "The masses are averaged over magnetic domains.", "Spin–orbit coupling on its heavy atoms can change the masses markedly.", "The moments are held in their order, which a real crystal may have lost at 300 K. Another order, even of nearly the same energy, can halve or double a heavy mass.", "The magnetic cell is 4 times as large as the crystal's primitive cell. That folds the bands, so the next band can be the same one, brought from another wavevector.", "The remaining notes are on the crystal's structure and ground state.", "r²SCAN can choose the wrong magnetic order, or give one to a crystal that really has none."], "caution": "Some of these results are doubtful; see the notes after them.", "values": {"electron_mass_mₑ": 4.6, "electron_masses_by_direction_mₑ": {"in the ab plane": 3.7, "along c": 9.0}, "electron_density_of_states_mass_mₑ": 3.2, "effective_density_of_conduction_states_at_300_K_per_cm3": 1.4e+20, "distance_to_the_next_conduction_band_of_its_spin_eV": 0.17, "hole_mass_mₑ": 2.0, "hole_masses_by_direction_mₑ": {"in the ab plane": 2.5, "along c": 1.5}, "hole_density_of_states_mass_mₑ": 2.8, "effective_density_of_valence_states_at_300_K_per_cm3": 1.1e+20, "distance_to_the_next_valence_band_of_its_spin_eV": 0.0}, "structure": {"cell": {"a": 5.225, "c": 5.367}, "sites": [["Pb", "1a", 0, 0, 0], ["Fe", "1d", "1/3", "2/3", 0.5], ["I", "1f", "2/3", "1/3", 0.5], ["O", "6l", 0.3889, 0.019, 0.7001]], "relaxed_in": "r²SCAN", "starting_structure": "a guess, made by putting other elements into another crystal's structure, and relaxing or resizing it with learned potentials"}, "ground_state": {"method": "r²SCAN", "program": "dft", "energy_above_hull_meV_per_atom": 0, "magnetic_order": "antiferromagnetic"}, "notes_on_the_results": {"notes": ["The gap of these bands, 1.32 eV, is well under HSE06's, 2.69, but HSE06 can overstate the gaps of such compounds, so either may be the nearer.", "The remaining notes are on the crystal's structure and ground state.", "Without a U, the gap in r²SCAN of a compound with moments on an open d shell can be several times too narrow."], "on_the_method": {"known_error": "We have no test on magnets or on bands as narrow as its electrons', whose masses depend strongly on the functional, and whose real carriers often hop as small polarons."}}, "run_times": {"this_property": ["r²SCAN single point with band energies, 6 runs (36 atoms, 96 k-points, spin-polarised): from 31 s (bands at 1 k-point) to 11 min (bands at 320 k-points) on 16 vCPUs, summing to 31 min.", "BoltzTraP2, band interpolation and Boltzmann transport (36 atoms, 20 bands, 386 irreducible k-points): 6 s on 4 vCPUs (AMD EPYC).", "Together these used 8.2 vCPU-hours."]}}